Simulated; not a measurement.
{"property": "cleavage", "host": "Al2O3", "host_structure": "corundum-type", "plane": "(1 0 -1 0)", "series": ["The cleavage of corundum-type Al2O3", "The cleavage of corundum-type crystals on (1 0 -1 0)"], "definition": "The work of separation is the energy to part the crystal at a cut, per unit area, and so is the sum of the two new faces' energies. The rigid one moves the two sides apart with no atom relaxed, and the traction is its slope with the opening. The cut is the one with the lowest relaxed work that was found in the plane's own cell, and the lowest work also counts any wider cell that was searched. Griffith's toughness is the stress intensity at which a sharp mode-I crack on this plane releases the lowest work, by anisotropic elasticity in plane strain. It is given as a range over the directions of the crack's front. It leaves out lattice trapping and plastic flow, so a ductile metal's real toughness is far higher. The z axis is the plane's normal, so a slab's upper face is (1 0 -1 0).", "method": "r²SCAN in VASP 6.6.1 (a patched build), on 90 atoms that are 12.4 Å thick, in a cell of 4.76 × 12.99 Å, with about 12.5 Å of vacuum once they're apart. The learned potential PET-MAD ranked 21 cuts of the plane's own cell, and searched the lowest for other forms, in 132 relaxations from shakes and bursts of heat. No wider cell was searched. r²SCAN then relaxed the starts that are listed, and every value and structure here is DFT's. No atom was added or removed, and a reconstruction of a longer period would be missed. Forms in which N or O pairs as in a molecule were left out, where there was any other. Proposed forms in which a layer peels off were left out, since in a metastable crystal they begin another phase. So were clean faces on which the search's heat or hard shakes had put an atom on another element's site, or sunk one metal below another, which takes diffusion. The slab's middle, with 30 of its atoms, was held as in the crystal. The rest was relaxed on 4 k-points, and the energy is on 8 k-points, with Gaussian smearing of 0.07 eV and, where its faces differ, a dipole correction. A relaxation had that only if the slab has a gap and its two vacuum levels differ by over 1 eV. The closed cell has the same points in the plane, and its cut was opened by lengthening its third vector, with fewer points along that as it opens. All values are from plane waves to 600 eV and the PAW datasets Al and O_GW_new. Stresses were corrected for the basis's Pulay stress. Moments, parallel on each face, were tried on the atoms that lose bonds, in the rigid cut and in any low slab with a gap under 0.6 eV. A magnetic state is given if it's over 4 meV lower, so where moments are just setting in, a traction can be too high by a few per cent of the peak. PBEsol and r²SCAN+rVV10 repeated the key energies, and the traction at r²SCAN's peak, as single points on its structures, strained to their own lattices, but for r²SCAN+rVV10, which is on r²SCAN's. HSE06 repeated the relaxed work on the unstrained structures and 4 k-points, with r²SCAN's change to the finer mesh added. The other functionals had the starting moments of r²SCAN's magnetic states, and tried no others. Bader's charges are from critic2. Neighbours are listed out to 2.26 Å, or to 1.22 times the nearest one's distance if that is more, and gaps are those on the k-mesh. There is no spin–orbit coupling, zero-point motion or temperature.", "known_errors": "On the cases calculated so far, the main method missed its check against published measurements, most of them taken from abstracts or at second hand: Griffith's toughness was off by 31% (0.18 MPa√m) at the median of 37 measured planes of brittle crystals, and too low in 25, and the order was right in 92% of the pairs whose measurements differ by over 30%. The plane of lowest toughness was one that is seen to cleave most readily in 36 of 47 crystals. In a sample of planes, a finer k-mesh or a thicker slab moved the work by under 1%, but by 3% where a face reconstructs deeply. Single points in a second code, our DFT code, on the same structures gave most works within 2%, and all within about 4%. With dispersion a slab still attracts its images: twice the vacuum raised such functionals' works by up to 0.013 J/m², which is 3% of a layered crystal's. A harder search of the wider cells was then added wherever a wider form competes, except in metallic elements, but such a plane may have a still lower one. The traction is that of the cut of the lowest rigid work, and on the learned potential another cut's peak is over 10% lower in 4% of planes.", "doubts": ["Some of these results are doubtful; see the notes after them."], "rigid_work_of_separation_J_per_m2": {"r2SCAN": 7.76, "PBEsol": 7.29, "r2SCAN+rVV10": 8.2}, "relaxed_work_of_separation_J_per_m2": {"r2SCAN": 4.93, "PBEsol": 4.71, "r2SCAN+rVV10": 5.41, "HSE06": 4.57}, "agreement_on_the_lowest_work": "The methods span 0.84 J/m², or 17% of their mean size.", "peak_traction_GPa": {"r2SCAN": 56.2, "PBEsol": 52.4, "r2SCAN+rVV10": 57.4}, "agreement_on_the_traction": "The methods span 5 GPa, or 9% of their mean size.", "opening_at_the_peak_r2SCAN_ang": 0.52, "Griffith_toughness_r2SCAN_MPa_sqrt_m": [1.47, 1.49], "stiffness_along_the_normal_r2SCAN_GPa": 505, "cut": {"bonds_broken_in_the_cell": "8 Al–O of 1.86 Å, 8 Al–O of 1.97 Å", "outermost_atoms": "2 O on both faces", "gap_between_its_atomic_planes_ang": 1.15, "bonds_broken_per_nm2": 25.9, "rigid_work_per_broken_bond_r2SCAN_eV": 1.87}, "perfect_crystal_r2SCAN": {"space_group": "R-3c (167)", "conventional_cell_to_which_the_indices_refer": {"a_ang": 4.755, "c_ang": 12.986, "gamma": 120.0}, "gap_eV": 7.19, "atoms": [{"element": "O", "neighbours_ang": "2 Al at 1.855, 2 Al at 1.967", "bader_charge_e": -1.68}, {"element": "Al", "neighbours_ang": "3 O at 1.855, 3 O at 1.967", "bader_charge_e": 2.52}]}, "rigid_opening_r2SCAN": {"columns": ["opening_ang", "energy_J_per_m2", "traction_GPa", "gap_eV"], "rows": ["0 | 0.0 | -0.04 | 7.19", "0.15 | 0.266 | 32.4 | 6.9", "0.3 | 0.896 | 49.2 | 6.47", "0.45 | 1.692 | 55.6 | 5.94", "0.52 | 2.083 | 56.2 | 5.67", "0.6 | 2.531 | 55.5 | 5.37", "0.8 | 3.592 | 50.0 | 4.62", "1.05 | 4.717 | 39.8 | 3.8", "1.4 | 5.862 | 26.3 | 2.92", "1.9 | 6.82 | 13.4 | 2.1", "2.6 | 7.417 | 5.02 | 1.58", "3.6 | 7.683 | 1.22 | 1.42", "apart | 7.762 | – | 1.56"]}, "starts_on_the_coarser_mesh_r2SCAN": [{"start": "the rigid cut", "cut": {"bonds_broken_in_the_cell": "12 Al–O of 1.86 Å, 4 Al–O of 1.97 Å", "outermost_atoms": "2 Al + 1 O on both faces", "shape": "it shares one atomic plane's atoms between the sides"}, "work_J_per_m2": 5.37, "ended": "with atoms on other sites"}, {"start": "the rigid cut", "work_J_per_m2": 4.93, "ended": "as the one given"}, {"start": "the rigid cut", "cut": {"bonds_broken_in_the_cell": "8 Al–O of 1.86 Å, 8 Al–O of 1.97 Å", "outermost_atoms": "1 O on both faces", "shape": "the sides interlock by 0.22 Å"}, "work_J_per_m2": 5.0}, {"start": "another start's end, with its atoms renumbered", "cut": {"bonds_broken_in_the_cell": "8 Al–O of 1.86 Å, 8 Al–O of 1.97 Å", "outermost_atoms": "1 O on both faces", "shape": "the sides interlock by 0.22 Å"}, "work_J_per_m2": 5.37}, {"start": "a shake of the best", "work_J_per_m2": 4.93}], "relaxed_slab_r2SCAN": {"slab_gap_eV": 4.7, "ionisation_energy_of_the_highest_filled_level_which_may_be_a_surface_state_eV": 7.24, "outermost_atoms_of_either_face": [{"element": "O", "depth_ang": 0.0, "moved_outwards_ang": 0.26, "moved_sideways_ang": 0.46, "neighbours_ang": "1 Al at 1.762, 1 Al at 1.801, 1 Al at 2.216", "bader_charge_e": -1.64}, {"element": "O", "depth_ang": 0.02, "moved_outwards_ang": 0.13, "moved_sideways_ang": 0.24, "neighbours_ang": "1 Al at 1.693, 1 Al at 1.770", "bader_charge_e": -1.62}, {"element": "O", "depth_ang": 0.38, "moved_outwards_ang": -0.01, "moved_sideways_ang": 0.09, "neighbours_ang": "1 Al at 1.719, 1 Al at 1.886, 1 Al at 1.920", "bader_charge_e": -1.64}, {"element": "Al", "depth_ang": 0.42, "moved_outwards_ang": -0.16, "moved_sideways_ang": 0.07, "neighbours_ang": "1 O at 1.693, 1 O at 1.784, 1 O at 1.801, 1 O at 1.876", "bader_charge_e": 2.46}, {"element": "Al", "depth_ang": 0.53, "moved_outwards_ang": -0.27, "moved_sideways_ang": 0.13, "neighbours_ang": "1 O at 1.719, 1 O at 1.745, 1 O at 1.762, 1 O at 1.880", "bader_charge_e": 2.46}], "structure": {"cell_ang": [[4.755, 0.0, 0.0], [0.0, 12.986, 0.0], [0.0, 0.0, 23.7]], "atoms_ang": ["O 0.968 -3.221 6.122", "O 3.788 3.272 6.122", "Al 2.498 -0.280 6.629", "Al 2.425 2.351 6.523", "Al 2.330 -4.142 6.523", "Al 2.257 -6.773 6.629", "O 6.118 0.959 6.100", "O -1.362 -5.534 6.100", "O 0.701 -7.490 6.481", "O 4.054 -0.997 6.481", "O 3.225 1.104 7.674", "O 6.286 7.596 7.674", "Al 4.662 4.044 7.453", "Al 4.686 6.683 7.728", "Al 4.825 0.190 7.728", "Al 4.849 -2.449 7.453", "O 8.035 5.389 7.777", "O 1.476 -1.104 7.777", "O 3.210 -3.272 7.808", "O 6.301 3.220 7.808", "O 5.482 5.436 9.015", "O 8.784 11.928 9.015", "Al 7.109 8.432 9.152", "Al 7.181 11.046 9.133", "Al 7.085 4.553 9.133", "Al 7.157 1.939 9.152", "O 10.465 9.738 9.076", "O 3.801 3.245 9.076", "O 5.526 1.080 9.199", "O 8.740 7.573 9.199", "O 7.861 9.739 10.368", "O 11.160 16.232 10.368", "Al 9.511 12.746 10.480", "Al 9.511 15.390 10.480", "Al 9.511 8.897 10.480", "Al 9.511 6.253 10.480", "O 12.810 14.068 10.480", "O 6.212 7.575 10.480", "O 7.861 5.411 10.591", "O 11.160 11.904 10.591", "O 10.239 14.068 11.741", "O 13.538 20.561 11.741", "Al 11.889 17.074 11.852", "Al 11.889 19.719 11.852", "Al 11.889 13.226 11.852", "Al 11.889 10.581 11.852", "O 15.187 18.396 11.852", "O 8.590 11.904 11.852", "O 10.239 9.739 11.964", "O 13.538 16.232 11.964", "O 12.617 18.396 13.114", "O 15.916 24.889 13.114", "Al 14.266 21.403 13.225", "Al 14.266 24.047 13.225", "Al 14.266 17.554 13.225", "Al 14.266 14.910 13.225", "O 17.565 22.725 13.225", "O 10.967 16.232 13.225", "O 12.617 14.068 13.337", "O 15.916 20.561 13.337", "O 15.037 22.727 14.506", "O 18.251 29.220 14.506", "Al 16.692 25.747 14.572", "Al 16.620 28.361 14.553", "Al 16.668 21.868 14.553", "Al 16.596 19.254 14.572", "O 19.976 27.055 14.629", "O 13.312 20.563 14.629", "O 14.993 18.372 14.690", "O 18.295 24.865 14.690", "O 17.476 27.080 15.897", "O 20.567 33.573 15.897", "Al 18.952 30.110 15.977", "Al 18.928 32.749 16.252", "Al 19.115 26.256 16.252", "Al 19.091 23.618 15.977", "O 22.301 31.404 15.928", "O 15.742 24.911 15.928", "O 17.491 22.704 16.031", "O 20.552 29.197 16.031", "O 19.723 31.297 17.224", "O 23.076 37.790 17.224", "Al 21.447 34.442 17.182", "Al 21.520 37.073 17.076", "Al 21.279 30.580 17.076", "Al 21.352 27.949 17.182", "O 25.139 35.834 17.605", "O 17.659 29.341 17.605", "O 19.989 27.028 17.583", "O 22.809 33.521 17.583"]}}, "notes_on_the_results": {"doubts": ["The clean slab's relaxation reaches its held middle, whose bonds changed by up to 2.3% and whose forces reach 0.7 eV/Å. So a thicker slab may give a lower work."]}, "run_times": ["r²SCAN relaxation of the crystal, in VASP (10 atoms): 215 s on 32 vCPUs (Intel Xeon).", "a search of cuts and their faces on the learned potential PET-MAD (90 atoms): 1,400 s on 16 vCPUs (AMD EPYC).", "r²SCAN relaxation of a slab, in VASP, 4 runs (90 atoms): 1,505 to 15,943 s each on 32 vCPUs (AMD EPYC, Intel Xeon).", "r²SCAN relaxation of a slab, from a shake, in VASP (90 atoms): 3,125 s on 32 vCPUs (AMD EPYC).", "r²SCAN single point of a slab, in VASP, 6 runs (90 atoms): 575 to 3,359 s each on 32 vCPUs (AMD EPYC, Intel Xeon).", "r²SCAN single point of the closed cell, in VASP, 2 runs (90 atoms): 221 to 742 s each on 32 vCPUs (AMD EPYC, Intel Xeon).", "r²SCAN single point of a partly opened cut, in VASP, 11 runs (90 atoms): 318 to 896 s each on 32 vCPUs (AMD EPYC, Intel Xeon).", "PBEsol relaxation of the crystal, in VASP (10 atoms): 32 s on 32 vCPUs (AMD EPYC).", "PBEsol single point of the closed cell, in VASP (90 atoms): 441 s on 32 vCPUs (AMD EPYC).", "PBEsol single point of a slab, in VASP, 2 runs (90 atoms): 806 to 938 s each on 32 vCPUs (AMD EPYC).", "PBEsol single point of a partly opened cut, in VASP (90 atoms): 237 s on 32 vCPUs (Intel Xeon).", "r²SCAN+rVV10 single point of the closed cell, in VASP (90 atoms): 395 s on 32 vCPUs (AMD EPYC).", "r²SCAN+rVV10 single point of a slab, in VASP, 2 runs (90 atoms): 1,317 to 1,914 s each on 32 vCPUs (AMD EPYC, Intel Xeon).", "r²SCAN+rVV10 single point of a partly opened cut, in VASP (90 atoms): 395 s on 32 vCPUs (AMD EPYC).", "HSE06 single point of the closed cell, in VASP (90 atoms): 2,646 s on 32 vCPUs (Intel Xeon).", "HSE06 single point of a slab, in VASP (90 atoms): 4,148 s on 32 vCPUs (AMD EPYC).", "r²SCAN phonons and stiffness of the unstrained crystal, in VASP (20 atoms): 1,022 s on 32 vCPUs (AMD EPYC)."]}